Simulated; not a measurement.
{"material": "Cmc2₁ BaMgF₄(010) on I4/mmm Ba₂ZnN₂(110)", "family": "junctions of semiconductors and insulators", "design": {"substrate": "Ba2ZnN2", "film": "BaMgF4", "fit": 1}, "method": "One abrupt interface between two stoichiometric slabs in vacuum, at 0 K, with the film strained to the substrate. Indices are on the axes of each space group's standard setting. Each crystal was relaxed beforehand in r²SCAN+rVV10 in VASP. The learned potential PET-MAD ranked its faces and endings, and with D3 chose the arrangement, and but for magnetic metals and some other magnets set the film's thinning and inner displacements and each slab's far face, which DFT holds as they are. r²SCAN+rVV10 in our DFT code (PAW, 480 eV, dipole correction) relaxed up to 6 Å on each side of the interface, and the same atoms of each slab alone, for up to three pairs of endings. The values are those of the pair with the highest work of separation less the cost of its two cuts, which is the potential's less what the bare slabs gain in DFT. Band edges are those of the unstrained bulk crystals in HSE06, plus any spin–orbit shift from r²SCAN in VASP, lined up by the atoms' potentials in each slab's middle, and followed to the interface along any field there.", "check_against_measurements": {"summary": "The valence offsets were compared with published measurements on 103 pairs, whatever face was measured, and the conduction offsets on 40, many of them derived from measured gaps. They were 0.91 and 0.93 eV off (root mean square). Half of the valence offsets were within 0.38 eV, but 19 missed by over 1 eV, and the worst by 3.9 eV. Sorted afterwards, those with a face that is said to be made neutral by a partly filled plane, or with a warning of a field, did no better than predicting no change, and those with a gap of over 6 eV were about 1.2 eV off. The work and the dipole are unchecked. About a fifth of the library was added after this comparison: most of its magnets, ordered alloys and semimetals, every crystal of over 24 atoms, and those with Pr, Nd or a noble gas.", "properties": {"valence offset": {"bar": "missed, with a mean error in a change of 0.92 eV, against a bar of 0.35 and 1.76 for predicting no change", "least_change_taken_as_resolved": "0.95 eV"}, "conduction offset": {"bar": "missed, with a mean error in a change of 0.70 eV, against a bar of 0.35 and 1.42 for predicting no change", "least_change_taken_as_resolved": "0.95 eV"}}}, "known_limit": "Our DFT code often warns that a k-mesh, which is shifted off Γ, lacks the crystal's symmetry. For 107 bulk crystals with that warning, the HSE06 gaps were within 0.1 eV of VASP's. Its effect on the slabs is untested.", "warnings": ["Nothing tests how far the two crystals would react in time, or whether this interface could be grown. Other faces, endings or oxygen contents can give very different values."], "substrate": {"formula": "Ba2ZnN2", "space_group": "I4/mmm", "lattice_lengths_A": [4.146, 4.146, 12.914], "face": "(110)", "cells_in_the_ending": 1, "outer_planes_before_relaxing": "Ba₂ZnN₂, Ba₂ZnN₂ at 2.9 Å", "on_the_relaxed_bare_face": "each element's outermost atom lies at a depth of 0.0 Å for Ba, 0.0 Å for Zn and 0.1 Å for N", "hse06_gap_eV": 1.18, "r2scan_rvv10_gap_without_spin_orbit_coupling_eV": 0.67, "spin_orbit_coupling_included": true, "bare_ionisation_energy_eV": 3.31, "bare_electron_affinity_eV": 2.12}, "film": {"formula": "BaMgF4", "space_group": "Cmc2_1", "lattice_lengths_A": [4.108, 14.245, 5.765], "face": "(010)", "cells_in_the_ending": 1, "outer_planes_before_relaxing": "F, F at 0.4 Å, Ba at 0.7 Å, MgF at 1.6 Å", "on_the_relaxed_bare_face": "each element's outermost atom lies at a depth of 0.0 Å for F, 0.9 Å for Ba and 1.4 Å for Mg", "note": "The lattice lengths are the unstrained crystal's, and the bare levels the strained film's.", "hse06_gap_eV": 9.46, "r2scan_rvv10_gap_without_spin_orbit_coupling_eV": 8.11, "spin_orbit_coupling_included": true, "bare_ionisation_energy_eV": 9.95, "bare_electron_affinity_eV": 0.49}, "fit": "3 cells of BaMgF₄(010) on 2 of Ba₂ZnN₂(110), with [001] along [1-10], in 75.7 Å² and 188 atoms; the film is strained by +4.8% and +1.7% in the plane and −2.1% along its normal", "values": {"valence_offset_eV": -6.49, "conduction_offset_eV": 1.79, "work_of_separation_J_per_m2": 0.56, "shortest_distance_across_A": 2.76, "interface_dipole_eV": 0.16, "alignment": "straddling (type I), with the lower conduction edge in Ba₂ZnN₂ and the higher valence edge in Ba₂ZnN₂"}, "standard_errors": {}, "definitions": {"valence_offset_eV": "The film's valence edge less the substrate's.", "conduction_offset_eV": "The film's conduction edge less the substrate's.", "work_of_separation_J_per_m2": "The energy to part the interface into two relaxed slabs, with the film still strained.", "shortest_distance_across_A": "The shortest distance between an atom of the substrate and one of the film.", "interface_dipole_eV": "How far joining raises the film's levels against the substrate's, from where a common vacuum level puts them."}, "search": ["the learned potential PET-MAD, with D3's dispersion, relaxed 32 placings, and has a work of separation of 0.70 J/m² for this one", "Ba₂ZnN₂ ends, before relaxing and in one cell of its face, in Ba₂ZnN₂, Ba₂ZnN₂ at 2.9 Å", "BaMgF₄ ends, before relaxing and in one cell of its face, in F, F at 0.4 Å, Ba at 0.7 Å, MgF at 1.6 Å"], "other_endings": [], "bonding": "shortest distance across 2.76 Å (F–Zn, the film's atom first); contacts within 1.17 times their covalent radii and 0.7 Å of both atoms' shortest: Ba–N 2.6 per nm² at 2.81–2.82 Å, F–Ba 6.6 per nm² at 2.84–3.17 Å", "structure": {"cell_A": [[5.863, 0.0, 0.0], [0.0, 12.914, 0.0], [0.0, 0.0, 56.0]], "symbols": "Ba Ba Zn N N Ba Ba Zn N N Ba Ba Zn N N Ba Ba Zn N N Ba Ba Zn N N Ba Ba Zn N N Ba Ba Zn N N Ba Ba Zn N N Ba Ba Zn N N Ba Ba Zn N N Ba Ba Zn N N Ba Ba Zn N N Ba Ba Zn N N Ba Ba Zn N N Ba Ba Zn N N Ba Ba Zn N N F F Ba Mg F F F F Mg Ba F F F F Ba Mg F F F F Mg Ba F F F F Ba Mg F F F F Mg Ba F F F F Ba Mg F F F F Mg Ba F F F F Ba Mg F F F F Mg Ba F F F F Ba Mg F F F F Mg Ba F F F F Ba Mg F F F F Mg Ba F F F F Ba Mg F F F F Mg Ba F F F F Ba Mg F F F F Mg Ba F F", "substrate_atoms": 80, "positions_from_the_learned_potential_A": [[2.93, 4.37, 6.87], [0.0, 2.09, 6.87], [2.92, 12.91, 6.9], [2.93, 1.81, 7.01], [5.84, 4.64, 7.01], [5.86, 4.46, 9.78], [2.93, 2.0, 9.78], [5.86, 0.0, 9.69], [5.86, 1.82, 9.69], [2.92, 4.64, 9.69], [2.93, 4.45, 12.7], [5.86, 2.01, 12.7], [2.93, 0.0, 12.7], [2.93, 1.82, 12.7], [0.0, 4.63, 12.7], [0.0, 4.45, 15.63], [2.93, 2.01, 15.63], [0.0, 0.0, 15.63], [0.0, 1.82, 15.63], [2.93, 4.63, 15.63], [2.93, 4.45, 18.56], [5.86, 2.01, 18.56], [2.93, 0.0, 18.56], [2.93, 1.82, 18.56], [0.0, 4.63, 18.56], [0.0, 4.45, 21.49], [2.93, 2.01, 21.49], [0.0, 0.0, 21.49], [0.0, 1.82, 21.49], [2.93, 4.63, 21.49], [2.93, 4.44, 24.5], [0.01, 2.03, 24.37], [2.95, 12.9, 24.41], [2.96, 1.81, 24.38], [5.85, 4.65, 24.53], [0.01, 4.31, 27.48], [2.94, 2.01, 27.3], [0.06, 0.01, 27.11], [0.11, 1.81, 26.96], [2.9, 4.58, 27.45], [0.0, 10.82, 6.87], [2.93, 8.55, 6.87], [5.85, 6.45, 6.9], [5.86, 8.27, 7.01], [2.91, 11.09, 7.01], [2.93, 10.92, 9.78], [5.86, 8.46, 9.78], [2.93, 6.46, 9.69], [2.93, 8.28, 9.69], [5.85, 11.09, 9.69], [0.0, 10.91, 12.7], [2.93, 8.46, 12.7], [0.0, 6.46, 12.7], [0.0, 8.28, 12.7], [2.93, 11.09, 12.7], [2.93, 10.91, 15.63], [5.86, 8.46, 15.63], [2.93, 6.46, 15.63], [2.93, 8.28, 15.63], [0.0, 11.09, 15.63], [0.0, 10.91, 18.56], [2.93, 8.46, 18.56], [0.0, 6.46, 18.56], [0.0, 8.28, 18.56], [2.93, 11.09, 18.56], [2.93, 10.91, 21.49], [5.86, 8.46, 21.49], [2.93, 6.46, 21.49], [2.93, 8.28, 21.49], [0.0, 11.09, 21.49], [0.01, 10.89, 24.37], [2.93, 8.47, 24.5], [5.86, 6.46, 24.55], [5.84, 8.27, 24.54], [2.95, 11.08, 24.39], [2.94, 10.89, 27.31], [5.86, 8.64, 27.5], [2.91, 6.44, 27.47], [2.89, 8.29, 27.47], [0.06, 11.13, 26.96], [1.66, 10.7, 49.13], [4.62, 10.7, 48.68], [0.23, 8.54, 48.27], [2.96, 10.69, 47.7], [2.89, 8.54, 47.51], [1.19, 10.69, 46.65], [4.06, 10.69, 46.07], [5.79, 8.54, 45.31], [5.84, 10.69, 45.14], [3.11, 8.54, 44.33], [1.53, 10.69, 43.98], [4.65, 10.69, 43.6], [1.71, 8.55, 42.14], [4.46, 12.85, 41.76], [0.17, 10.7, 41.41], [2.9, 8.55, 40.61], [2.86, 10.7, 40.46], [1.13, 8.54, 39.7], [4.06, 8.55, 39.07], [5.79, 10.7, 38.31], [5.84, 8.54, 38.16], [3.11, 10.7, 37.36], [1.53, 8.54, 37.01], [4.65, 12.85, 36.63], [1.71, 10.7, 35.17], [4.46, 10.7, 34.79], [0.19, 8.54, 34.52], [2.92, 10.6, 33.66], [2.85, 8.53, 33.49], [1.24, 10.73, 32.57], [4.16, 10.68, 32.15], [5.79, 12.85, 31.21], [5.84, 10.72, 31.01], [2.97, 12.86, 30.91], [1.6, 10.75, 29.92], [4.43, 10.67, 29.64], [1.66, 2.09, 49.13], [4.62, 2.09, 48.68], [0.23, 12.85, 48.27], [2.96, 2.09, 47.7], [2.89, 12.85, 47.51], [1.19, 2.08, 46.65], [4.06, 2.09, 46.07], [5.79, 12.85, 45.31], [5.84, 2.08, 45.14], [3.11, 12.85, 44.33], [1.53, 2.08, 43.98], [4.65, 2.09, 43.6], [1.71, 12.85, 42.14], [4.46, 4.24, 41.76], [0.17, 2.09, 41.41], [2.9, 12.85, 40.61], [2.86, 2.09, 40.46], [1.13, 12.85, 39.7], [4.06, 12.85, 39.07], [5.79, 2.09, 38.31], [5.84, 12.85, 38.16], [3.11, 2.09, 37.36], [1.53, 12.85, 37.01], [4.65, 4.24, 36.63], [1.71, 2.09, 35.17], [4.46, 2.09, 34.79], [0.19, 12.85, 34.51], [2.92, 2.19, 33.66], [2.88, 12.84, 33.51], [1.24, 2.05, 32.57], [4.17, 2.11, 32.16], [5.83, 4.21, 31.02], [5.84, 2.07, 31.0], [3.04, 4.29, 30.4], [1.6, 2.04, 29.92], [4.4, 2.06, 29.66], [1.66, 6.39, 49.13], [4.62, 6.39, 48.68], [0.23, 4.24, 48.27], [2.96, 6.39, 47.7], [2.89, 4.24, 47.51], [1.19, 6.39, 46.65], [4.06, 6.39, 46.07], [5.79, 4.24, 45.31], [5.84, 6.39, 45.14], [3.11, 4.24, 44.33], [1.53, 6.39, 43.98], [4.65, 6.39, 43.6], [1.71, 4.24, 42.14], [4.46, 8.54, 41.76], [0.17, 6.39, 41.41], [2.9, 4.24, 40.61], [2.86, 6.39, 40.46], [1.13, 4.24, 39.7], [4.06, 4.24, 39.07], [5.79, 6.39, 38.31], [5.84, 4.24, 38.16], [3.11, 6.39, 37.36], [1.53, 4.24, 37.01], [4.65, 8.54, 36.63], [1.71, 6.39, 35.17], [4.46, 6.39, 34.79], [0.19, 4.24, 34.53], [2.91, 6.39, 33.63], [2.85, 4.26, 33.5], [1.14, 6.39, 32.65], [4.1, 6.39, 32.06], [5.85, 8.57, 31.04], [5.85, 6.4, 31.07], [3.03, 8.5, 30.41], [1.57, 6.39, 29.99], [4.72, 6.41, 29.52]], "relaxed_positions_A": [[2.93, 4.37, 6.87], [0.0, 2.09, 6.87], [2.92, 12.91, 6.9], [2.93, 1.81, 7.01], [5.84, 4.64, 7.01], [5.86, 4.46, 9.78], [2.93, 2.0, 9.78], [5.86, 0.0, 9.69], [5.86, 1.82, 9.69], [2.92, 4.64, 9.69], [2.93, 4.45, 12.7], [5.86, 2.01, 12.7], [2.93, 0.0, 12.7], [2.93, 1.82, 12.7], [0.0, 4.63, 12.7], [0.0, 4.45, 15.63], [2.93, 2.01, 15.63], [0.0, 0.0, 15.63], [0.0, 1.82, 15.63], [2.93, 4.63, 15.63], [2.93, 4.45, 18.56], [5.86, 2.01, 18.56], [2.93, 0.0, 18.56], [2.93, 1.82, 18.56], [0.0, 4.63, 18.56], [0.0, 4.45, 21.49], [2.93, 2.01, 21.49], [0.0, 0.0, 21.49], [0.0, 1.82, 21.49], [2.93, 4.63, 21.49], [2.93, 4.44, 24.47], [0.02, 2.0, 24.37], [2.96, 12.9, 24.41], [2.97, 1.81, 24.4], [5.86, 4.65, 24.57], [0.01, 4.34, 27.43], [2.95, 2.0, 27.26], [0.09, 0.02, 27.17], [0.14, 1.83, 27.01], [2.9, 4.59, 27.52], [0.0, 10.82, 6.87], [2.93, 8.55, 6.87], [5.85, 6.45, 6.9], [5.86, 8.27, 7.01], [2.91, 11.09, 7.01], [2.93, 10.92, 9.78], [5.86, 8.46, 9.78], [2.93, 6.46, 9.69], [2.93, 8.28, 9.69], [5.85, 11.09, 9.69], [0.0, 10.91, 12.7], [2.93, 8.46, 12.7], [0.0, 6.46, 12.7], [0.0, 8.28, 12.7], [2.93, 11.09, 12.7], [2.93, 10.91, 15.63], [5.86, 8.46, 15.63], [2.93, 6.46, 15.63], [2.93, 8.28, 15.63], [0.0, 11.09, 15.63], [0.0, 10.91, 18.56], [2.93, 8.46, 18.56], [0.0, 6.46, 18.56], [0.0, 8.28, 18.56], [2.93, 11.09, 18.56], [2.93, 10.91, 21.49], [5.86, 8.46, 21.49], [2.93, 6.46, 21.49], [2.93, 8.28, 21.49], [0.0, 11.09, 21.49], [0.01, 10.91, 24.37], [2.93, 8.46, 24.47], [5.86, 6.46, 24.58], [5.85, 8.28, 24.6], [2.96, 11.08, 24.42], [2.95, 10.89, 27.27], [5.87, 8.6, 27.45], [2.91, 6.44, 27.48], [2.89, 8.29, 27.53], [0.11, 11.12, 27.01], [1.64, 10.7, 49.14], [4.6, 10.7, 48.69], [0.21, 8.55, 48.28], [2.94, 10.7, 47.72], [2.87, 8.55, 47.52], [1.17, 10.7, 46.66], [4.04, 10.7, 46.08], [5.77, 8.54, 45.33], [5.82, 10.7, 45.15], [3.08, 8.55, 44.35], [1.5, 10.7, 44.0], [4.62, 10.7, 43.62], [1.69, 8.55, 42.16], [4.43, 12.85, 41.78], [0.15, 10.7, 41.42], [2.88, 8.55, 40.63], [2.83, 10.7, 40.47], [1.11, 8.55, 39.71], [4.04, 8.55, 39.09], [5.76, 10.7, 38.32], [5.81, 8.55, 38.17], [3.08, 10.7, 37.38], [1.5, 8.55, 37.03], [4.62, 12.85, 36.65], [1.69, 10.7, 35.18], [4.43, 10.7, 34.81], [0.14, 8.55, 34.45], [2.89, 10.62, 33.66], [2.83, 8.53, 33.55], [1.17, 10.71, 32.65], [4.15, 10.7, 32.19], [5.79, 12.85, 31.29], [5.82, 10.71, 31.04], [2.99, 12.86, 30.83], [1.61, 10.73, 30.02], [4.42, 10.71, 29.69], [1.64, 2.09, 49.14], [4.6, 2.09, 48.69], [0.21, 12.85, 48.28], [2.94, 2.09, 47.72], [2.87, 12.85, 47.52], [1.17, 2.09, 46.66], [4.04, 2.09, 46.08], [5.77, 12.85, 45.33], [5.82, 2.09, 45.15], [3.08, 12.85, 44.35], [1.5, 2.09, 44.0], [4.62, 2.09, 43.62], [1.69, 12.85, 42.16], [4.43, 4.24, 41.78], [0.15, 2.09, 41.42], [2.88, 12.85, 40.63], [2.83, 2.09, 40.47], [1.11, 12.85, 39.71], [4.04, 12.85, 39.09], [5.76, 2.09, 38.32], [5.81, 12.85, 38.17], [3.08, 2.09, 37.38], [1.5, 12.85, 37.03], [4.62, 4.24, 36.65], [1.69, 2.09, 35.18], [4.43, 2.09, 34.81], [0.14, 12.85, 34.43], [2.89, 2.18, 33.66], [2.84, 12.85, 33.5], [1.16, 2.08, 32.65], [4.15, 2.09, 32.2], [5.8, 4.22, 31.13], [5.82, 2.09, 31.04], [3.05, 4.31, 30.32], [1.62, 2.07, 30.03], [4.4, 2.05, 29.7], [1.64, 6.39, 49.14], [4.6, 6.4, 48.69], [0.21, 4.24, 48.28], [2.94, 6.39, 47.72], [2.87, 4.24, 47.52], [1.17, 6.39, 46.66], [4.04, 6.39, 46.08], [5.77, 4.24, 45.33], [5.82, 6.39, 45.15], [3.08, 4.24, 44.35], [1.5, 6.39, 44.0], [4.62, 6.39, 43.62], [1.69, 4.24, 42.16], [4.43, 8.55, 41.78], [0.15, 6.4, 41.42], [2.88, 4.24, 40.63], [2.83, 6.4, 40.47], [1.11, 4.24, 39.71], [4.04, 4.24, 39.09], [5.76, 6.39, 38.32], [5.81, 4.24, 38.17], [3.08, 6.39, 37.38], [1.5, 4.24, 37.03], [4.62, 8.55, 36.65], [1.69, 6.4, 35.18], [4.43, 6.39, 34.81], [0.14, 4.24, 34.45], [2.88, 6.39, 33.64], [2.83, 4.26, 33.55], [1.08, 6.39, 32.73], [4.07, 6.39, 32.08], [5.81, 8.57, 31.15], [5.83, 6.4, 31.12], [3.05, 8.5, 30.33], [1.57, 6.4, 30.09], [4.74, 6.41, 29.55]], "largest_force_eV_per_A": 0.046}, "run_times": ["structure search with the learned potential PET-MAD and D3 (188 atoms): 286 s on 16 vCPUs (AMD EPYC).", "r²SCAN+rVV10 potentials and edges of a bulk crystal in our DFT code, 2 runs (5 to 12 atoms): 5 to 6 s each on 16 vCPUs (AMD EPYC).", "HSE06 band edges of a bulk crystal in our DFT code, 2 runs (5 to 12 atoms): 9 to 13 s each on 16 vCPUs (AMD EPYC, Intel Xeon).", "r²SCAN+rVV10 relaxation of a slab in our DFT code, 3 runs (80 to 188 atoms): 51 to 832 s each on 16 vCPUs (AMD EPYC, Intel Xeon).", "r²SCAN+rVV10 single point of a slab in our DFT code, 3 runs (80 to 188 atoms): 56 to 673 s each on 16 vCPUs (AMD EPYC, Intel Xeon)."]}